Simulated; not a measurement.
{"series": "Diffusion of Cu in place of Si, with one Si vacancy, along interfaces of TiSi2 (C54)", "what_changes": "the liner or cap", "about": "These values are gathered from the members' own records, and the series may have further members that aren't given here. A pair of members is compared in the methods that have both. The methods disagree on it if two put it in opposite orders, each by more than any stated margin, and it's otherwise too close to tell if one is within that margin. Signs are counted likewise. A percentage is null where the mean size is within the margin. Agreement between methods doesn't show that they're right.", "quantities": [{"quantity": "migration barrier in the easiest direction, in eV", "methods_and_checks": ["r²SCAN forms and saddles in the DFT code, from a learned potential's search, with the other methods as single points on those structures, scaled to their own lattices. They're at 0 K, with one defect in a small periodic cell. Each migration barrier counts from the lowest state in its own cell, so an interface that binds the mover can have a higher one than the crystal and still carry more. A migration barrier leaves out the cost of forming the defect. Antisites weren't sought beside a guest, while one of the host's own defects stands for any small group that was found with that atom less or more. Guests weren't tried inside the liner or cap. This sort missed its lab check, of activation energies along wires' interfaces. Differences between liners or caps were off by 0.39 eV, or 128% of their measured size. Real liners and caps are often amorphous, and ours are crystals."], "members": [{"member": "coherent interface of C54 TiSi2(001) with O-terminated α-quartz SiO2(0001)", "note": "For Cu in place of Si, with one Si vacancy, at the interface: its highest hop along [110] moves 5 atoms at once, by 9.5 Å in all, in a cell only 8.2 Å wide, so its barrier may depend on that width.", "r²SCAN": 2.22, "PBEsol": 2.35, "RPBE": 2.13}, {"member": "coincidence interface of C54 TiSi2(001) with Si-terminated 3C-SiC(111)", "note": "For Cu in place of Si, with one Si vacancy, at the interface: its highest hop along [110] moves 3 atoms at once, by 7.0 Å in all, in a cell only 8.2 Å wide, so its barrier may depend on that width. The clean interface already has Ti on a site of the crystal's Si (0.8 Å from the plane) and Si on a site of the crystal's Ti (1.4 Å from the plane). Sites here are named by their atoms in the clean cell. So a guest or vacancy in such an atom's place is really on the other sublattice, and its binding includes that antisite's removal, while the other element in its place restores the crystal's order.", "r²SCAN": 2.29, "PBEsol": 2.43, "RPBE": 2.17}], "agreement": {"margin": 0.05, "all methods": {"on_each_member's_sign": {"agree": 2, "disagree": 0}, "on_each_pair's_order": {"agree": 0, "disagree": 0, "too_close_to_tell": 1}}, "PBEsol against r²SCAN": {"on_each_member's_sign": {"agree": 2, "disagree": 0}, "on_each_pair's_order": {"agree": 1, "disagree": 0}, "mean_difference": 0.135, "mean_absolute_difference_as_percent_of_the_mean_size": 6.0, "mean_absolute_difference_in_changes_between_members_as_percent_of_their_mean_size": 14.3}, "RPBE against r²SCAN": {"on_each_member's_sign": {"agree": 2, "disagree": 0}, "on_each_pair's_order": {"agree": 0, "disagree": 0, "too_close_to_tell": 1}, "mean_difference": -0.105, "mean_absolute_difference_as_percent_of_the_mean_size": 4.7, "mean_absolute_difference_in_changes_between_members_as_percent_of_their_mean_size": 42.9}}}]}